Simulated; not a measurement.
{"material": "amorphous Ge₂₃S₆₇.₈Te₉.₂", "family": "chalcogenide glasses", "design": {"Ge": 23, "As": 0, "Sb": 0, "Si": 0, "Ga": 0, "chalcogens": {"S": 88, "Te": 12}}, "nominal_atomic_percent": {"Ge": 23, "S": 67.76, "Te": 9.24}, "method": "One small cell of this glass, which a learned potential quenched from the melt. r²SCAN-D3 in the DFT code relaxed the atoms without spin, in a cell whose volume the potential had set, and HSE06 was run on the result. A gap lies between a cell's highest filled and lowest empty levels at Γ. The gap without tail states leaves about four orbitals per hundred atoms out of each band. The formation energy is from the elements' crystals, with no correction. The quench is many orders of magnitude faster than any real melt's, and the glass has no hydrogen or pores, so a deposited film may be denser or lighter. This composition may crystallise or unmix when it is really melted. In tests r²SCAN-D3 lowered the potential's resting cells by 20 to 75 meV/atom, so the potential's structures are approximate.", "check_against_measurements": "None of these values has been checked against measurements.", "atoms_in_the_cell": {"Ge": 18, "S": 53, "Te": 7}, "shows_crystalline_order": false, "formation_energy_ev_per_atom": -0.165, "r2scan_gap_ev": 0.292, "r2scan_gap_without_tail_states_ev": 2.077, "hse06_gap_ev": 0.462, "hse06_gap_without_tail_states_ev": 2.729, "relaxation": {"converged": true, "steps": 22, "energy_change_ev": -1.806, "largest_force_left_ev_per_angstrom": 0.061}, "structure_from_the_learned_potential": {"cubic_cell_side_angstrom": 13.367, "positions_angstrom": {"Ge": [[1.359, 4.473, 7.256], [7.397, 11.294, 8.517], [5.074, 8.685, 5.244], [8.473, 9.468, 5.851], [3.779, 5.581, 5.982], [5.621, 6.23, 13.31], [4.046, 10.411, 8.045], [11.602, 10.952, 0.689], [6.985, 12.682, 11.413], [8.541, 2.845, 6.432], [3.297, 11.93, 11.117], [11.537, 4.655, 1.934], [4.534, 6.337, 2.7], [9.991, 4.953, 4.914], [0.547, 9.779, 7.618], [0.737, 11.562, 12.594], [0.855, 2.872, 2.938], [10.889, 7.954, 6.738]], "S": [[0.305, 4.549, 12.827], [7.082, 8.772, 4.253], [5.145, 11.824, 12.386], [1.735, 2.165, 4.876], [10.316, 2.737, 5.06], [4.387, 10.726, 5.872], [2.111, 10.09, 11.648], [12.979, 2.858, 11.852], [0.276, 2.765, 6.232], [9.295, 10.913, 9.703], [9.824, 5.767, 2.851], [12.325, 8.4, 8.39], [3.443, 12.376, 8.929], [6.747, 13.271, 9.277], [3.571, 1.232, 2.34], [4.441, 4.593, 4.085], [0.619, 9.741, 5.356], [8.063, 5.009, 6.038], [6.637, 6.416, 1.921], [11.997, 11.387, 11.887], [1.85, 0.038, 12.029], [0.729, 11.746, 4.94], [7.105, 2.347, 2.472], [11.639, 5.968, 6.037], [6.742, 1.614, 5.989], [2.462, 8.88, 8.384], [12.26, 12.585, 5.107], [8.789, 8.048, 7.551], [7.954, 11.587, 6.367], [10.731, 2.614, 1.535], [8.935, 8.96, 0.972], [6.178, 4.445, 12.129], [7.651, 7.495, 10.929], [2.599, 2.833, 1.512], [13.343, 4.878, 3.235], [11.154, 3.33, 11.084], [6.03, 8.056, 12.071], [12.052, 5.684, 13.365], [10.968, 8.84, 1.104], [0.351, 11.233, 1.402], [10.132, 12.407, 1.516], [10.552, 9.331, 5.012], [5.953, 9.646, 8.947], [0.081, 11.798, 8.477], [9.106, 2.371, 8.498], [0.326, 4.931, 9.079], [8.498, 10.999, 11.611], [1.659, 6.247, 5.877], [3.54, 4.01, 7.54], [7.751, 1.022, 12.56], [3.653, 8.186, 3.59], [3.533, 6.098, 0.703], [5.224, 7.083, 6.795]], "Te": [[5.804, 1.201, 0.852], [8.364, 5.261, 11.555], [11.451, 3.429, 8.676], [12.577, 1.147, 1.978], [8.283, 11.009, 2.144], [7.447, 0.472, 3.974], [11.351, 12.145, 7.344]]}}, "structure_relaxed_by_dft": {"cubic_cell_side_angstrom": 13.367, "positions_angstrom": {"Ge": [[1.319, 4.413, 7.253], [7.507, 11.283, 8.571], [5.015, 8.825, 5.289], [8.504, 9.493, 5.833], [3.666, 5.744, 6.074], [5.179, 6.134, 13.359], [4.067, 10.493, 8.105], [11.806, 10.724, 0.604], [7.234, 12.759, 11.461], [8.284, 3.361, 6.6], [3.472, 11.946, 11.187], [11.672, 4.361, 1.877], [4.371, 6.501, 2.78], [9.962, 5.042, 4.827], [0.59, 9.945, 7.562], [0.978, 11.337, 12.592], [1.145, 2.684, 2.926], [10.946, 8.087, 6.626]], "S": [[0.018, 4.196, 12.411], [7.031, 8.859, 4.277], [5.331, 11.94, 12.421], [1.939, 2.073, 4.956], [10.298, 2.931, 5.568], [4.406, 10.884, 5.936], [2.542, 9.999, 11.758], [12.643, 2.38, 11.593], [0.445, 2.587, 6.26], [9.313, 10.7, 9.749], [9.937, 5.508, 2.667], [12.421, 8.469, 8.26], [3.563, 12.464, 9.018], [7.048, 13.319, 9.322], [3.577, 0.86, 2.229], [4.38, 4.801, 4.193], [0.577, 10.063, 5.31], [7.871, 5.27, 5.456], [6.368, 6.625, 1.82], [12.279, 11.048, 11.81], [1.935, 13.293, 12.098], [0.676, 12.122, 5.124], [6.818, 2.781, 2.193], [11.625, 6.075, 5.922], [6.924, 1.731, 5.819], [2.458, 8.981, 8.391], [12.167, 12.871, 5.158], [8.885, 8.07, 7.499], [8.028, 11.601, 6.434], [10.949, 2.267, 1.821], [9.121, 8.904, 1.111], [5.719, 4.123, 12.57], [6.912, 6.559, 10.539], [2.982, 2.761, 1.644], [0.144, 4.665, 3.074], [10.916, 2.741, 10.669], [5.75, 7.701, 11.829], [11.844, 5.25, 13.19], [11.14, 8.741, 1.401], [0.536, 10.965, 1.384], [10.207, 12.233, 1.003], [10.518, 9.436, 4.899], [5.958, 9.701, 9.01], [0.234, 11.995, 8.42], [8.455, 3.573, 8.715], [0.257, 4.652, 9.15], [8.366, 10.792, 11.563], [1.517, 6.254, 5.95], [3.532, 4.151, 7.612], [7.895, 1.041, 12.69], [3.567, 8.384, 3.672], [3.141, 6.221, 0.921], [5.089, 7.273, 6.876]], "Te": [[5.881, 0.81, 1.098], [7.914, 4.954, 12.01], [11.187, 4.136, 8.61], [12.933, 0.889, 1.88], [8.575, 10.949, 2.272], [8.104, 1.527, 3.747], [11.429, 12.318, 7.511]]}}, "run_times": ["a learned potential's quench at 0.5 K/ps in LAMMPS, 4 melts to a run, 4 runs (400 atoms): 7,687 to 7,857 s each on 4 vCPUs (AMD EPYC).", "a learned potential's quench of 6 small cells in LAMMPS (78 atoms): 297 s on 4 vCPUs (AMD EPYC).", "r²SCAN-D3 relaxation, 6 runs (78 to 80 atoms): 158 to 289 s each on 16 vCPUs (AMD EPYC, Intel Xeon).", "r²SCAN-D3 single point, 6 runs (78 to 80 atoms): 12 to 16 s each on 16 vCPUs (AMD EPYC).", "HSE06 single point, 6 runs (78 to 80 atoms): 19 to 30 s each on 16 vCPUs (AMD EPYC, Intel Xeon)."]}